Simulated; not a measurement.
{"formula": "MnTeS", "space_group": "F-43m", "property": "effective masses", "method": {"name": "r²SCAN without spin–orbit coupling or phonons, as the bare bands' conductivity masses, averaged over each edge's carriers at 300 K", "program": "The DFT code and BoltzTraP2 26.3.1", "known_error": "We have no test on magnets, whose masses depend strongly on the functional."}, "notes": ["The distance to the next band is the least at one k-point, among the states within 0.1 eV of the edge.", "The masses are averaged over magnetic domains.", "Spin–orbit coupling splits a degenerate valence top, and in our tests on nine cubic crystals made the holes' density-of-states mass 1.8 times lighter.", "The moments are held in their order, which a real crystal may have lost at 300 K. Another order, even of nearly the same energy, can halve or double a heavy mass.", "The remaining notes are on the crystal's structure and ground state.", "r²SCAN can choose the wrong magnetic order, or give one to a crystal that really has none."], "caution": "Some of these results are doubtful; see the notes after them.", "structure": {"cell": {"a": 10.359}, "sites": [["Mn", "16e", 0.1088, 0.1088, 0.1088], ["Te", "16e", 0.3712, 0.3712, 0.3712], ["S", "16e", 0.8828, 0.8828, 0.8828]], "relaxed_in": "r²SCAN", "starting_structure": "a guess, made by putting other elements into another crystal's structure, and relaxing or resizing it with learned potentials"}, "values": {"electron_mass_mₑ": 1.1, "electron_density_of_states_mass_mₑ": 2.1, "effective_density_of_conduction_states_at_300_K_per_cm3": 7.8e+19, "distance_to_the_next_conduction_band_of_its_spin_eV": 0.0, "hole_mass_mₑ": 0.85, "hole_density_of_states_mass_mₑ": 2.4, "effective_density_of_valence_states_at_300_K_per_cm3": 9.2e+19, "distance_to_the_next_valence_band_of_its_spin_eV": 0.0}, "ground_state": {"method": "r²SCAN", "program": "dft", "energy_above_hull_meV_per_atom": 139, "magnetic_order": "antiferromagnetic"}, "notes_on_the_results": {"notes": ["Spin–orbit coupling, which is left out, takes much of r²SCAN's gap, so the real masses may be far from these, and even several times lighter.", "Two bands of one spin meet at the conduction bottom, to within 5 meV.", "Two bands of one spin meet at the valence top, to within 5 meV.", "The gap of these bands, 0.11 eV, is well under HSE06's, 0.37, but HSE06 can overstate the gaps of such compounds, so either may be the nearer.", "The real crystal may be a metal, without these band edges.", "The magnetic cell is twice as large as the crystal's primitive cell. That folds the bands, so the next band can be the same one, brought from another wavevector.", "The remaining notes are on the crystal's structure and ground state.", "In its magnetic order, a distortion strains the crystal by up to 2.6% and shifts atoms by up to 0.09 Å, which is averaged out in the structure that is given.", "Calculated moments can open a gap as narrow as this crystal's in one that is really a metal, as r²SCAN's do in TaSe₂, though a real gap may also be wider."]}, "run_times": {"this_property": ["r²SCAN single point with band energies, 7 runs (24 atoms, 72 k-points, spin-polarised): from 19 s (bands at 1 k-point) to 5.3 min (bands at 320 k-points) on 16 vCPUs (AMD EPYC), summing to 20 min.", "BoltzTraP2, band interpolation and Boltzmann transport (24 atoms, 16 bands, 584 irreducible k-points): 11 s on 4 vCPUs (AMD EPYC).", "Together these used 5.5 vCPU-hours."]}}